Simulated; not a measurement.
{"formula": "Y6MnGe2S14", "space_group": "P3", "property": "surface energy and band edges", "of": {"face": "(1 0 -1 1)", "terminations": ["YS, with S at 0.18 Å, S at 0.27 Å, YS at 0.39 Å and Ge at 1.47 Å beneath it as cut", "S, with Y at 0.36 Å beneath it as cut"]}, "method": {"name": "r²SCAN on a slab", "program": "dft"}, "notes": ["The cut isn't flat, but goes round some atoms.", "The cut breaks 16.8 Y–S (2.78 to 3.44 Å) bonds per nm², for the two new faces together.", "The slab's two sides differ, so its energy and stress are their means, and any pair of numbers is in the order of the terminations.", "The slab is bare and stoichiometric. A learned potential (PET-OMat) chose its cut.", "The remaining notes are on the crystal's structure and ground state.", "r²SCAN can choose the wrong magnetic order, or give one to a crystal that really has none."], "caution": "Some of these results are doubtful; see the notes after them.", "values": {"mean_surface_energy_J_per_m2": null, "ionisation_energy_eV": null, "electron_affinity_eV": null}, "structure": {"cell": {"a": 9.789, "c": 5.872}, "sites": [["Y", "3d", 0.1392, 0.358, 0], ["Y", "3d", 0.3607, 0.2219, 0.4924], ["Mn", "1a", 0, 0, 0.6972], ["Ge", "1b", "1/3", "2/3", 0.5789], ["Ge", "1c", "2/3", "1/3", 0.0695], ["S", "1b", "1/3", "2/3", 0.205], ["S", "1c", "2/3", "1/3", 0.6966], ["S", "3d", 0.0993, 0.251, 0.4477], ["S", "3d", 0.0973, 0.5751, 0.7371], ["S", "3d", 0.2501, 0.1492, 0.93], ["S", "3d", 0.521, 0.0976, 0.229]], "relaxed_in": "r²SCAN", "starting_structure": "a guess, made by putting other elements into another crystal's structure, and relaxing or resizing it with learned potentials", "slab": {"atoms": 230, "thickness_A": 24.1, "surface_cell": {"a": 9.79, "b": 20.62, "gamma": 90.0}}}, "ground_state": {"method": "r²SCAN", "program": "dft", "energy_above_hull_meV_per_atom": 0, "magnetic_order": "antiferromagnetic"}, "notes_on_the_results": {"notes": ["As cut, the slab has an electric field inside, from a polar cut or from charge that passes between its sides, and it wasn't relaxed. Another termination of this face needn't have one. Such a field tilts a slab's levels, and makes its energy depend on its thickness. So its figures are unreliable, and none is given as a value.", "The remaining notes are on the crystal's structure and ground state.", "Without a U, the gap in r²SCAN of a compound with moments on an open d shell can be several times too narrow."], "on_the_method": {"known_error": "None applies, since it gives no value."}}, "run_times": {"this_property": ["The learned potential PET-OMat, first guess at the structure, which DFT may not use (46 atoms): 12 s on 4 vCPUs (AMD EPYC).", "The learned potential PET-OMat, screening and relaxations of candidate slabs, 6 runs: from 20 s (at most 96 atoms) to 8.6 min (at most 200 atoms, 8 faces) on 16 vCPUs (AMD EPYC), summing to 24 min.", "r²SCAN single point, 24 runs (spin-polarised): from 26 s (46 atoms, 18 k-points) to 47 min (230 atoms, 3 k-points, cell with vacuum) on 16 vCPUs (AMD EPYC), summing to 2.4 h.", "r²SCAN single point, 7 runs (spin-polarised): from 5.6 min (92 atoms, 144 k-points) to 61 min (230 atoms, 18 k-points, cell with vacuum) on 32 vCPUs, summing to 3.3 h.", "r²SCAN relaxation in a fixed cell, 7 runs (spin-polarised, cell with vacuum): from 56 s (46 atoms, 4 k-points, 7 steps) to 11 min (92 atoms, 12 k-points, 8 steps) on 16 vCPUs (AMD EPYC), summing to 35 min.", "r²SCAN relaxation in a fixed cell (184 atoms, 12 k-points, spin-polarised, cell with vacuum, 13 steps): 38 min on 32 vCPUs (Intel Xeon).", "r²SCAN single point with band energies, 3 runs (spin-polarised): from 19 s (46 atoms, 9 k-points, bands at 1 k-point) to 9.5 min (138 atoms, 6 k-points, bands at 14 k-points, cell with vacuum) on 16 vCPUs (AMD EPYC), summing to 15 min.", "r²SCAN single point with band energies (184 atoms, 24 k-points, bands at 14 k-points, spin-polarised, cell with vacuum): 21 min on 32 vCPUs (Intel Xeon).", "HSE06 single point with band energies (46 atoms, 9 k-points, bands at 1 k-point, spin-polarised): 82 s on 32 vCPUs (AMD EPYC).", "HSE06 single point, 2 runs (spin-polarised, cell with vacuum): 8.8 min (46 atoms, 9 k-points) and 10 min (92 atoms, 4 k-points) on 16 vCPUs (AMD EPYC).", "Together these used 202 vCPU-hours.", "These runs were for 7 cuts of its faces together."]}}